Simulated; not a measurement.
{"formula": "BaRh3Ge6", "space_group": "Cmcm", "property": "orbital make-up of the electronic states", "method": {"name": "r²SCAN, with Löwdin's projections of the states", "program": "our DFT code", "known_error": "In our tests on 61 crystals, our DFT code and VASP agreed within 0.05 eV on a centre and 1 point on a share nine times in ten, but another choice of orbitals often changes a share by 10 to 60% of itself, and typically moves a centre by 0.1 eV, or by 0.3 for an early metal's d and 0.7 for a metal's p."}, "notes": ["Our DFT code projects the states on free atoms' orbitals, made orthogonal by Löwdin's method, and our own script averages over energy, so counts and shares are approximate.", "A shell's centre is the mean energy of the middle 80% of its filled states, over all its element's atoms, and its marks are the means around their 10% and 90% points. Its count includes its share of the bonds, so a formally empty shell has one too.", "Energies are from the Fermi level, and states are counted down to −12 eV, or −17 for Ba 5p, Ge 4s and Ge 4p. A shell may have gaps between its marks, so its centre is a mean and needn't be a level. Weight in a distant band can pull a mark far out, and the centre too.", "Densities of states are of both spins, and are converged to about 5%, except beside narrow peaks and in dips. Those at the Fermi level are averaged over about 0.1 eV, so beside a steep edge they take in its tail.", "The rest of the states lies in shells that aren't named, such as most elements' outer s, or in no orbital, as between the atoms. Most metals' empty p shells aren't projected on, so their neighbours' counts and shares take in part of that weight.", "The empty d shell of Ba is projected on for the shares, and not for the counts.", "The d shell of Ba is wide enough to take in part of the neighbours' states, so its weight at the Fermi level can be too high.", "These states are calculated without spin–orbit coupling, which would split Ba 5p."], "structure": {"cell": {"a": 7.449, "b": 24.597, "c": 4.242}, "sites": [["Ba", "4c", 0, 0.0882, 0.25], ["Rh", "4c", 0, 0.5392, 0.25], ["Rh", "8g", 0.1987, 0.7128, 0.25], ["Ge", "4c", 0, 0.2514, 0.25], ["Ge", "4c", 0, 0.6349, 0.25], ["Ge", "8g", 0.1901, 0.8261, 0.25], ["Ge", "8g", 0.1905, 0.4522, 0.25]], "relaxed_in": "r²SCAN", "starting_structure": "a guess, made by putting other elements into another crystal's structure, and relaxing or resizing it with learned potentials"}, "values": {"filled_shells": {"Ba 5p": {"electrons_per_atom": 5.9, "centre_eV": -13.65, "lower_mark_eV": -13.9, "upper_mark_eV": -12.2}, "Rh 4d": {"electrons_per_atom": 8.4, "centre_eV": -3.34, "lower_mark_eV": -5.9, "upper_mark_eV": -1.4}, "Ge 4s": {"electrons_per_atom": 1.5, "centre_eV": -8.65, "lower_mark_eV": -11.0, "upper_mark_eV": -3.4}, "Ge 4p": {"electrons_per_atom": 2.6, "centre_eV": -3.49, "lower_mark_eV": -8.0, "upper_mark_eV": -0.9}}, "states_at_the_fermi_level_per_eV_per_atom": 0.34, "mean_states_per_eV_per_atom_in_ranges_from_the_fermi_level": {"−1.5 to 0 eV": 0.42, "−0.3 to 0 eV": 0.36, "0 to 0.3 eV": 0.34, "0 to 1.5 eV": 0.38}, "shares_at_the_fermi_level_percent": {"Ge 4p": 48, "Rh 4d": 29, "Ge 4s": 10, "Ba 5d": 8, "the rest": 5}, "states_at_the_fermi_level_per_eV_per_atom_of_its_element": {"Ba 5d": 0.28, "Rh 4d": 0.32, "Ge 4s": 0.057, "Ge 4p": 0.27}}, "ground_state": {"method": "r²SCAN", "program": "our DFT code", "energy_above_hull_meV_per_atom": 56, "magnetic_order": "none"}, "notes_on_the_results": {"notes": ["Within 1.5 eV of the Fermi level the density of states, per eV and atom and averaged over about 0.1 eV, is highest (0.57) at −1.30 eV. Within 1.5 eV of the Fermi level it is lowest (0.30) at +0.40 eV."]}, "run_times": {"this_property": ["Our DFT code, r²SCAN single point with density of states, 2 runs (20 atoms, 225 k-points, 1,296-point k-mesh for the density of states): 2.2 to 2.3 min each on 16 vCPUs (Intel Xeon).", "Of these, the runs added for the analysis of the shells (methods run: r²SCAN) used 35 vCPU-minutes.", "Of these, the runs added for the analysis of the Fermi level (methods run: r²SCAN) used 37 vCPU-minutes.", "A calculation may also rest on runs that weren't added for it."]}}